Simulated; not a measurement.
{"series": "Core-level shifts of the host's atoms around a guest on a site of P in zinc-blende GaP", "what_changes": "the guest and the charge, and with them at times the shape or the kind of site", "about": "These values are gathered from the members' own records, and the series may have further members that aren't given here. A pair of members is compared in the methods that have both. The methods disagree on it if two put it in opposite orders, each by more than any stated margin, and it's otherwise too close to tell if one is within that margin. Signs are counted likewise. A percentage is null where the mean size is within the margin. Agreement between methods doesn't show that they're right.", "quantities": [{"quantity": "the Ga 2p shift of the defect's own Ga, or else of the one whose bonds it changes most, or if our count of bonds finds none, of the one within 5.5 Å that has the largest initial-state shift, against its own site in the perfect crystal (or, if it's on none, the mean of the sites), in eV", "methods_and_checks": ["Each is a ΔSCF shift in VASP, with a whole core hole, on r²SCAN's structure in a cell of 216 sites, and is positive for a higher binding energy. A small v is a vacancy. This method missed its lab check: r²SCAN's shifts of hosts' atoms were a mean 56% off those measured for the same bonds at surfaces, at interfaces and in films, mostly too large at charged defects and too small at neutral ones, and its shifts of guests were 89% off. That of Si–H in silicon had the wrong sign, and no metal's line was checked. With one k-point, atoms that should be alike beside a deep defect in silicon can differ in their places and shifts, and the most shifted of them is the one given. This host has shown the same error."], "members": [{"member": "Cl_P(+2)", "note": "The Ga is on or near a site of its own, 2.7 Å from the nearest part of the defect, and has 3 P at 2.31 Å and 1 Cl at 2.68 Å.", "r²SCAN": 1.18, "HSE06": 1.22, "PBEsol": 1.07}, {"member": "Cl_P(0)", "note": "The Ga is on or near a site of its own, 2.9 Å from the nearest part of the defect, and has 3 P at 2.37 to 2.65 Å, 1 Ga at 2.71 Å and 1 Cl at 2.90 Å.", "r²SCAN": -0.34, "HSE06": -0.31, "PBEsol": -0.32}, {"member": "Ge_P(-1)", "note": "The Ga is on or near a site of its own, 2.4 Å from the nearest part of the defect, and has 1 Ge at 2.37 Å and 3 P at 2.37 Å.", "r²SCAN": -0.74, "HSE06": -0.75, "PBEsol": -0.68}, {"member": "N_P(0)", "note": "The Ga is on or near a site of its own, 2.1 Å from the nearest part of the defect, and has 1 N at 2.05 Å and 3 P at 2.40 Å.", "r²SCAN": 0.25, "HSE06": 0.27, "PBEsol": 0.22}, {"member": "O_P(+1)", "note": "The Ga is on or near a site of its own, 2.0 Å from the nearest part of the defect, and has 1 O at 2.02 Å and 3 P at 2.36 to 2.40 Å.", "r²SCAN": 0.68, "HSE06": 0.71, "PBEsol": 0.61}, {"member": "O_P(-1)", "note": "The Ga is on or near a site of its own, 2.1 Å from the nearest part of the defect, and has 1 O at 2.07 Å, 2 P at 2.47 Å and 1 Ga at 2.65 Å.", "r²SCAN": -0.47, "HSE06": -0.43, "PBEsol": -0.45}, {"member": "S_P(+1)", "note": "The Ga is on or near a site of its own, 2.5 Å from the nearest part of the defect, and has 3 P at 2.34 Å and 1 S at 2.45 Å.", "r²SCAN": 0.69, "HSE06": 0.71, "PBEsol": 0.63}, {"member": "Se_P(+1)", "note": "The Ga is on or near a site of its own, 2.5 Å from the nearest part of the defect, and has 3 P at 2.34 Å and 1 Se at 2.52 Å.", "r²SCAN": 0.62, "HSE06": 0.64, "PBEsol": 0.57}, {"member": "Si_P(-1)", "note": "The Ga is on or near a site of its own, 2.3 Å from the nearest part of the defect, and has 1 Si at 2.35 Å and 3 P at 2.37 Å.", "r²SCAN": -0.75, "HSE06": -0.76, "PBEsol": -0.69}, {"member": "Sn_P(-1)", "note": "The Ga is on or near a site of its own, 2.5 Å from the nearest part of the defect, and has 3 P at 2.36 Å and 1 Sn at 2.50 Å.", "r²SCAN": -0.81, "HSE06": -0.82, "PBEsol": -0.74}, {"member": "Te_P(+1)", "note": "The Ga is on or near a site of its own, 2.6 Å from the nearest part of the defect, and has 3 P at 2.33 Å and 1 Te at 2.64 Å.", "r²SCAN": 0.52, "HSE06": 0.54, "PBEsol": 0.49}], "agreement": {"margin": 0.1, "all methods": {"on_each_member's_sign": {"agree": 11, "disagree": 0}, "on_each_pair's_order": {"agree": 48, "disagree": 0, "too_close_to_tell": 7}}, "HSE06 against r²SCAN": {"on_each_member's_sign": {"agree": 11, "disagree": 0}, "on_each_pair's_order": {"agree": 48, "disagree": 0, "too_close_to_tell": 7}, "mean_difference": 0.0173, "mean_absolute_difference_as_percent_of_the_mean_size": 3.5, "mean_absolute_difference_in_changes_between_members_as_percent_of_their_mean_size": 2.6}, "PBEsol against r²SCAN": {"on_each_member's_sign": {"agree": 11, "disagree": 0}, "on_each_pair's_order": {"agree": 48, "disagree": 0, "too_close_to_tell": 7}, "mean_difference": -0.0109, "mean_absolute_difference_as_percent_of_the_mean_size": 8.2, "mean_absolute_difference_in_changes_between_members_as_percent_of_their_mean_size": 8.6}}}, {"quantity": "the P 2p shift of any P that is bonded to H, or else of the defect's own P, or else of the one whose bonds it changes most, or if our count of bonds finds none, of the one within 5.5 Å that has the largest initial-state shift, against its own site in the perfect crystal (or, if it's on none, the mean of the sites), in eV", "methods_and_checks": ["Each is a ΔSCF shift in VASP, with a whole core hole, on r²SCAN's structure in a cell of 216 sites, and is positive for a higher binding energy. A small v is a vacancy. This method missed its lab check: r²SCAN's shifts of hosts' atoms were a mean 56% off those measured for the same bonds at surfaces, at interfaces and in films, mostly too large at charged defects and too small at neutral ones, and its shifts of guests were 89% off. That of Si–H in silicon had the wrong sign, and no metal's line was checked. In our tests on a few gas molecules, the frozen core of this PAW file for P made P 2p shifts about 8% larger than all-electron ΔSCF's in PySCF. With one k-point, atoms that should be alike beside a deep defect in silicon can differ in their places and shifts, and the most shifted of them is the one given. This host has shown the same error."], "members": [{"member": "Cl_P(+2)", "note": "The P is on or near a site of its own, 3.9 Å from the nearest part of the defect, and has 4 Ga at 2.31 to 2.39 Å. It was chosen for its initial-state shift.", "r²SCAN": 0.67, "HSE06": 0.68, "PBEsol": 0.63}, {"member": "Cl_P(0)", "note": "The P is on or near a site of its own, 3.7 Å from the nearest part of the defect, and has 4 Ga at 2.37 to 2.66 Å. Another P's initial-state shift in r²SCAN is the other way, +0.20 eV against this one's -0.01.", "r²SCAN": -0.13, "HSE06": -0.12, "PBEsol": -0.11}, {"member": "Ge_P(-1)", "note": "The P is on or near a site of its own, 3.9 Å from the nearest part of the defect, and has 4 Ga at 2.34 to 2.37 Å. It was chosen for its initial-state shift.", "r²SCAN": -0.34, "HSE06": -0.34, "PBEsol": -0.32}, {"member": "N_P(0)", "note": "The P is on or near a site of its own, 5.4 Å from the nearest part of the defect, and has 4 Ga at 2.36 Å. It was chosen for its initial-state shift.", "r²SCAN": -0.04, "HSE06": -0.05, "PBEsol": -0.04}, {"member": "O_P(+1)", "note": "The P is on or near a site of its own, 4.2 Å from the nearest part of the defect, and has 4 Ga at 2.30 to 2.39 Å. It was chosen for its initial-state shift.", "r²SCAN": 0.45, "HSE06": 0.46, "PBEsol": 0.42}, {"member": "O_P(-1)", "note": "The P is on or near a site of its own, 3.3 Å from the nearest part of the defect, and has 4 Ga at 2.35 to 2.76 Å.", "r²SCAN": -0.63, "HSE06": -0.64, "PBEsol": -0.58}, {"member": "S_P(+1)", "note": "The P is on or near a site of its own, 3.9 Å from the nearest part of the defect, and has 4 Ga at 2.34 to 2.38 Å. It was chosen for its initial-state shift.", "r²SCAN": 0.34, "HSE06": 0.34, "PBEsol": 0.32}, {"member": "Se_P(+1)", "note": "The P is on or near a site of its own, 3.9 Å from the nearest part of the defect, and has 4 Ga at 2.34 to 2.37 Å. It was chosen for its initial-state shift.", "r²SCAN": 0.34, "HSE06": 0.34, "PBEsol": 0.32}, {"member": "Si_P(-1)", "note": "The P is on or near a site of its own, 3.9 Å from the nearest part of the defect, and has 4 Ga at 2.34 to 2.37 Å. It was chosen for its initial-state shift.", "r²SCAN": -0.34, "HSE06": -0.34, "PBEsol": -0.32}, {"member": "Sn_P(-1)", "note": "The P is on or near a site of its own, 3.9 Å from the nearest part of the defect, and has 4 Ga at 2.33 to 2.36 Å. It was chosen for its initial-state shift.", "r²SCAN": -0.33, "HSE06": -0.33, "PBEsol": -0.31}, {"member": "Te_P(+1)", "note": "The P is on or near a site of its own, 3.9 Å from the nearest part of the defect, and has 4 Ga at 2.33 to 2.37 Å. It was chosen for its initial-state shift.", "r²SCAN": 0.33, "HSE06": 0.34, "PBEsol": 0.32}], "agreement": {"margin": 0.1, "all methods": {"on_each_member's_sign": {"agree": 10, "disagree": 0, "too_close_to_tell": 1}, "on_each_pair's_order": {"agree": 45, "disagree": 0, "too_close_to_tell": 10}}, "HSE06 against r²SCAN": {"on_each_member's_sign": {"agree": 10, "disagree": 0, "too_close_to_tell": 1}, "on_each_pair's_order": {"agree": 48, "disagree": 0, "too_close_to_tell": 7}, "mean_difference": 0.00182, "mean_absolute_difference_as_percent_of_the_mean_size": 1.5, "mean_absolute_difference_in_changes_between_members_as_percent_of_their_mean_size": 1.7}, "PBEsol against r²SCAN": {"on_each_member's_sign": {"agree": 10, "disagree": 0, "too_close_to_tell": 1}, "on_each_pair's_order": {"agree": 45, "disagree": 0, "too_close_to_tell": 10}, "mean_difference": 0.000909, "mean_absolute_difference_as_percent_of_the_mean_size": 6.3, "mean_absolute_difference_in_changes_between_members_as_percent_of_their_mean_size": 6.5}}}]}